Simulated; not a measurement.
{"formula": "NbRhTe4", "space_group": "Pmn2_1", "property": "plasma frequency and Fermi velocity", "method": {"name": "r²SCAN+rVV10", "program": "The DFT code and BoltzTraP2 26.3.1", "known_error": "In our tests on 28 metals, its plasma frequencies missed the measured ones by 13% in the median and were mostly too high, most of all in the magnets Fe and FeSn, at 1.7 and 2.6 times the measured."}, "notes": ["BoltzTraP2 interpolated the bands from 416 irreducible k-points. The sums over the Fermi surface are at 300 K, without spin–orbit coupling. The plasma frequency is Drude's, unscreened. All electrons are taken to have one mean free path λ, which isn't calculated. Correlations that make electrons heavier are left out."], "caution": "Some of these results are doubtful; see the notes after them.", "values": {"plasma_frequency_eV": 1.09, "rms_fermi_velocity_1e5_m_per_s": 3.01, "resistivity_times_mean_free_path_1e-16_ohm_m2": 134, "lowest_plasma_frequency_eV": 0.79, "highest_plasma_frequency_eV": 1.5, "resistivity_times_mean_free_path_along_best_axis_1e-16_ohm_m2": 72.3, "resistivity_times_mean_free_path_along_worst_axis_1e-16_ohm_m2": 243}, "structure": {"cell": {"a": 3.77, "b": 12.719, "c": 13.228}, "sites": [["Rh", "2a", 0, 0.034, 0], ["Rh", "2a", 0, 0.2513, 0.4927], ["Nb", "2a", 0, 0.5541, 1.004], ["Nb", "2a", 0, 0.7688, 0.4921], ["Te", "2a", 0, 0.0654, 0.3979], ["Te", "2a", 0, 0.1744, 0.849], ["Te", "2a", 0, 0.3515, 0.1077], ["Te", "2a", 0, 0.3896, 0.6468], ["Te", "2a", 0, 0.5665, 0.3913], ["Te", "2a", 0, 0.6933, 0.8551], ["Te", "2a", 0, 0.8481, 0.0941], ["Te", "2a", 0, 0.9116, 0.6378]], "relaxed_in": "r²SCAN+rVV10", "starting_structure": "a guess, made by putting other elements into another crystal's structure, and relaxing or resizing it with learned potentials"}, "ground_state": {"method": "r²SCAN+rVV10", "program": "dft", "energy_above_hull_meV_per_atom": 0, "magnetic_order": "none"}, "notes_on_the_results": {"notes": ["The plasma frequency is 1.50 eV along a, 0.81 along c and 0.79 along b, with a root mean square of 1.09. On their own k-mesh, these sums have 0.13 states per eV and atom at the Fermi level.", "The resistivity times λ is 72.3 × 10⁻¹⁶ Ω m² along a, 223 along b and 243 along c, with a harmonic mean of 134.", "In this method it has few carriers, whose number rests on a slight overlap of the bands, so these figures are only rough."]}, "run_times": {"this_property": ["r²SCAN+rVV10 single point with band energies, 7 runs (24 atoms, 99 k-points): from 62 s (bands at 32 k-points) to 7.8 min (bands at 320 k-points) on 16 vCPUs (Intel Xeon), summing to 31 min.", "BoltzTraP2, band interpolation and Boltzmann transport, 4 runs (24 atoms, 8 bands): from 2 s (32 irreducible k-points) to 4 s (416 irreducible k-points) on 4 vCPUs (Intel Xeon), summing to 10 s.", "Together these used 8.3 vCPU-hours."]}}